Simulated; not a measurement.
{"series": "Adsorption of NF3 on the Cl-ended (100) faces of Si and Ge", "what_changes": "the share of Ge", "about": "These values are gathered from the members' own records, and the series may have further members that aren't given here. A pair of members is compared in the methods that have both. The methods disagree on it if two put it in opposite orders, each by more than any stated margin, and it's otherwise too close to tell if one is within that margin. Signs are counted likewise. A percentage is null where the mean size is within the margin. Agreement between methods doesn't show that they're right.", "quantities": [{"quantity": "adsorption energy, in eV", "methods_and_checks": ["Plane-wave PAW DFT, with one adsorbate in a periodic slab's cell. A learned potential proposed the poses, r²SCAN+rVV10 relaxed the best, and the other functionals took its lowest structure, which they relaxed again on metals and left as it was elsewhere, so another form may be lower in them. Each value is for the lowest structure found in which the adsorbate stays whole, counted from the clean slab and the free adsorbate, and is negative for binding. A member that reacted in every start, or in effect in its lowest structure, is missing. Reactions weren't searched for and no barrier was calculated, so a member with no remark on a lower product may be only metastable too. Members can also differ in their cell, as each one's coverage shows, and unlike surfaces in their slab's thickness and in how fully they're ended."], "members": [{"member": "Si(100)-(2×1), with one Cl on each dimer atom", "note": "0.8 per nm²; no bond to the surface; the search also met a lower product of a reaction, at -9.54 eV in r²SCAN+rVV10; its class is unchecked against measurements", "r²SCAN+rVV10": -0.16, "rev-vdW-DF2": -0.12, "RPBE-D3": -0.07, "HSE06-D3": -0.11, "ωB97M-V": -0.16}, {"member": "Si₀.₅Ge₀.₅(100)-(2×1), with one Cl on each dimer atom", "note": "0.8 per nm²; no bond to the surface; the search also met a lower product of a reaction, at -5.18 eV in r²SCAN+rVV10; its class is unchecked against measurements", "r²SCAN+rVV10": -0.17, "rev-vdW-DF2": -0.12, "RPBE-D3": -0.08, "HSE06-D3": -0.11, "ωB97M-V": -0.16}, {"member": "Ge(100)-(2×1), with one Cl on each dimer atom", "note": "0.8 per nm²; no bond to the surface; the search also met a lower product of a reaction, at -1.43 eV in r²SCAN+rVV10; its class is unchecked against measurements", "r²SCAN+rVV10": -0.17, "rev-vdW-DF2": -0.12, "RPBE-D3": -0.07, "HSE06-D3": -0.11, "ωB97M-V": -0.16}], "agreement": {"margin": 0.05, "all methods": {"on_each_member's_sign": {"agree": 3, "disagree": 0}, "on_each_pair's_order": {"agree": 0, "disagree": 0, "too_close_to_tell": 3}}, "rev-vdW-DF2 against r²SCAN+rVV10": {"on_each_member's_sign": {"agree": 3, "disagree": 0}, "on_each_pair's_order": {"agree": 0, "disagree": 0, "too_close_to_tell": 3}, "mean_difference": 0.0467, "mean_absolute_difference_as_percent_of_the_mean_size": 28.0, "mean_absolute_difference_in_changes_between_members_as_percent_of_their_mean_size": null}, "RPBE-D3 against r²SCAN+rVV10": {"on_each_member's_sign": {"agree": 3, "disagree": 0}, "on_each_pair's_order": {"agree": 0, "disagree": 0, "too_close_to_tell": 3}, "mean_difference": 0.0933, "mean_absolute_difference_as_percent_of_the_mean_size": 56.0, "mean_absolute_difference_in_changes_between_members_as_percent_of_their_mean_size": null}, "HSE06-D3 against r²SCAN+rVV10": {"on_each_member's_sign": {"agree": 3, "disagree": 0}, "on_each_pair's_order": {"agree": 0, "disagree": 0, "too_close_to_tell": 3}, "mean_difference": 0.0567, "mean_absolute_difference_as_percent_of_the_mean_size": 34.0, "mean_absolute_difference_in_changes_between_members_as_percent_of_their_mean_size": null}, "ωB97M-V against r²SCAN+rVV10": {"on_each_member's_sign": {"agree": 3, "disagree": 0}, "on_each_pair's_order": {"agree": 0, "disagree": 0, "too_close_to_tell": 3}, "mean_difference": 0.00667, "mean_absolute_difference_as_percent_of_the_mean_size": 4.0, "mean_absolute_difference_in_changes_between_members_as_percent_of_their_mean_size": null}}}]}